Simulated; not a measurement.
{"series": "incorporation of an adatom, as the top layers change (dopant: Ga; crystal: Si; face: (001)-2×1; cover: none)", "what_changes": "the top layers", "about": "These values are gathered from the members' own records, and the series may have further members that aren't given here. A pair of members is compared in the methods that have both. The methods disagree on it if two put it in opposite orders, each by more than any stated margin, and it's otherwise too close to tell if one is within that margin. Signs are counted likewise. A percentage is null where the mean size is within the margin. Agreement between methods doesn't show that they're right.", "quantities": [{"quantity": "the incorporation energy, in eV", "methods_and_checks": ["Plane-wave PAW DFT on slabs in the DFT code, with no zero-point terms. A learned potential proposed the structures, r²SCAN+rVV10 converged them, and any other method is a single point on those. This sort of energy hasn't been checked against measurements. RPBE has no dispersion term, so can put a state that dispersion binds, as it does a large adsorbed molecule, far too high. The methods' agreement is therefore also counted without it."], "members": [{"member": "the crystal's own", "r²SCAN+rVV10": 0.05, "HSE06-D3(BJ)": 0.11, "rev-vdW-DF2": 0.25, "RPBE": 0.3}, {"member": "with its top layer of As", "note": "Its own record lists a doubt.", "r²SCAN+rVV10": 0.28, "HSE06-D3(BJ)": 0.31, "rev-vdW-DF2": 0.43, "RPBE": 0.36}, {"member": "with its top layer of Ge", "r²SCAN+rVV10": 0.01, "HSE06-D3(BJ)": 0.14, "rev-vdW-DF2": 0.15, "RPBE": 0.11}], "agreement": {"margin": 0.03, "all methods but RPBE": {"on_each_member's_sign": {"agree": 2, "disagree": 0, "too_close_to_tell": 1}, "on_each_pair's_order": {"agree": 2, "disagree": 0, "too_close_to_tell": 1}}, "all methods": {"on_each_member's_sign": {"agree": 2, "disagree": 0, "too_close_to_tell": 1}, "on_each_pair's_order": {"agree": 2, "disagree": 0, "too_close_to_tell": 1}}, "HSE06-D3(BJ) against r²SCAN+rVV10": {"on_each_member's_sign": {"agree": 2, "disagree": 0, "too_close_to_tell": 1}, "on_each_pair's_order": {"agree": 2, "disagree": 0, "too_close_to_tell": 1}, "mean_difference": 0.0733, "mean_absolute_difference_as_percent_of_the_mean_size": 64.7, "mean_absolute_difference_in_changes_between_members_as_percent_of_their_mean_size": 37.0}, "rev-vdW-DF2 against r²SCAN+rVV10": {"on_each_member's_sign": {"agree": 2, "disagree": 0, "too_close_to_tell": 1}, "on_each_pair's_order": {"agree": 3, "disagree": 0}, "mean_difference": 0.163, "mean_absolute_difference_as_percent_of_the_mean_size": 144.1, "mean_absolute_difference_in_changes_between_members_as_percent_of_their_mean_size": 22.2}, "RPBE against r²SCAN+rVV10": {"on_each_member's_sign": {"agree": 2, "disagree": 0, "too_close_to_tell": 1}, "on_each_pair's_order": {"agree": 3, "disagree": 0}, "mean_difference": 0.143, "mean_absolute_difference_as_percent_of_the_mean_size": 126.5, "mean_absolute_difference_in_changes_between_members_as_percent_of_their_mean_size": 63.0}}}]}